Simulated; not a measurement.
{"formula": "KHg2Br5", "space_group": "P2_1/m", "property": "orbital make-up of the electronic states", "method": {"name": "r²SCAN+rVV10, with Löwdin's projections of the states", "program": "our DFT code", "known_error": "In our tests on 61 crystals, our DFT code and VASP agreed within 0.05 eV on a centre and 1 point on a share nine times in ten, but another choice of orbitals often changes a share by 10 to 60% of itself, and typically moves a centre by 0.1 eV, or by 0.3 for an early metal's d and 0.7 for a metal's p."}, "notes": ["Our DFT code projects the states on free atoms' orbitals, made orthogonal by Löwdin's method, and our own script averages over energy, so counts and shares are approximate.", "A shell's centre is the mean energy of the middle 80% of its filled states, over all its element's atoms, and its marks are the means around their 10% and 90% points. Its count includes its share of the bonds, so a formally empty shell has one too.", "Energies are from the valence-band top, and states are counted down to −17 eV. A shell may have gaps between its marks, so its centre is a mean and needn't be a level. Weight in a distant band can pull a mark far out, and the centre too.", "The shares of the highest filled and the lowest empty state are means over any states that are degenerate with them. Those within 0.3 eV can differ, since a flatter band nearby can outweigh that state.", "These states are calculated without spin–orbit coupling, which would split Br 4p and Hg 5d.", "The remaining notes are on the crystal's structure and ground state.", "The gap of a halide in r²SCAN+rVV10 is typically 25 to 35% too narrow, by our tests."], "caution": "Some of these results are doubtful; see the notes after them.", "values": {"filled_shells": {"K 3p": {"electrons_per_atom": 6.0, "centre_eV": -12.56, "lower_mark_eV": -12.6, "upper_mark_eV": -12.5}, "Hg 5d": {"electrons_per_atom": 9.9, "centre_eV": -5.74, "lower_mark_eV": -6.3, "upper_mark_eV": -4.5}, "Br 4p": {"electrons_per_atom": 5.5, "centre_eV": -1.5, "lower_mark_eV": -3.9, "upper_mark_eV": -0.4}}, "shares_within_0.3_eV_of_the_valence_band_top_percent": {"Br 4p": 91, "Hg 5d": 7, "the rest": 2}, "shares_within_0.3_eV_of_the_conduction_band_bottom_percent": {"Br 4p": 35, "Hg 5d": 4, "the rest": 61}, "shares_of_the_highest_filled_state_percent": {"Br 4p": 89, "Hg 5d": 9, "the rest": 2}, "shares_of_the_lowest_empty_state_percent": {"Br 4p": 32, "Hg 5d": 4, "the rest": 64}}, "structure": {"cell": {"a": 8.347, "b": 6.066, "c": 10.795, "beta": 106.18}, "sites": [["K", "2e", 0.0621, 0.25, 0.2659], ["Hg", "2e", 0.5526, 0.25, 0.8785], ["Hg", "2e", 0.6368, 0.25, 0.4347], ["Br", "2e", 0.2544, 0.25, 0.8665], ["Br", "2e", 0.3929, 0.25, 0.5609], ["Br", "2e", 0.4505, 0.25, 0.2022], ["Br", "2e", 0.8582, 0.25, 0.9235], ["Br", "2e", 0.9295, 0.25, 0.579]], "relaxed_in": "r²SCAN+rVV10", "starting_structure": "a guess, made by putting other elements into another crystal's structure, and relaxing or resizing it with learned potentials"}, "ground_state": {"method": "r²SCAN+rVV10", "program": "our DFT code", "energy_above_hull_meV_per_atom": 29, "magnetic_order": "none"}, "notes_on_the_results": {"notes": ["The highest energy at which K 3p holds most of the states is −12.50 eV, and the next band begins 5.80 eV above that.", "The rest of the states lies in shells that aren't named, such as most elements' outer s, or in no orbital, as between the atoms. At the conduction-band bottom it is so large that the named shells are a poor description. Most metals' empty p shells aren't projected on, so their neighbours' counts and shares take in part of that weight."]}, "run_times": {"this_property": ["Our DFT code, r²SCAN+rVV10 single point with density of states (16 atoms, 36 k-points, 378-point k-mesh for the density of states): 24 s on 16 vCPUs (AMD EPYC)."]}}